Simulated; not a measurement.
{"material": "P2₁/m MoTe₂(001) on Imma Zn₂SnO₄(101) [spinel (111)]", "family": "metals on semiconductors and insulators", "design": {"substrate": "Zn2SnO4", "film": "MoTe2 P2_1/m", "fit": 1}, "method": "One abrupt interface between two stoichiometric slabs in vacuum, at 0 K, with the film strained to the substrate. Indices are on the axes of each space group's standard setting. Each crystal was relaxed beforehand in r²SCAN+rVV10 in VASP. The learned potential PET-MAD ranked its faces and endings, and with D3 chose the arrangement, and but for magnetic metals and some other magnets set the film's thinning and inner displacements and each slab's far face, which DFT holds as they are. r²SCAN+rVV10 in our DFT code (PAW, 480 eV, dipole correction) relaxed up to 6 Å on each side of the interface, and the same atoms of each slab alone, for up to three pairs of endings. The values are those of the pair with the highest work of separation less the cost of its two cuts, which is the potential's less what the bare slabs gain in DFT. Band edges are those of the unstrained bulk crystals in HSE06, plus any spin–orbit shift from r²SCAN in VASP, lined up by the atoms' potentials in each slab's middle, and followed to the interface along any field there.", "check_against_measurements": {"summary": "The barriers were compared with published measurements on 249 pairs, whatever face was measured and with a pair's two barriers related by its measured gap, and were 0.45 eV off for electrons and 0.53 for holes (root mean square), with the largest misses on wide gaps. Their differences between two substrates under one metal beat predicting none, though for electrons only narrowly without the gaps of over 5 eV, but those between two metals on one substrate didn't: they were 0.44 eV off against 0.38, though 70% of those measured at 0.2 eV or more had the right sign. The works were compared with those of 62 pairs, mostly from liquid drops on ceramics or glass and then raised by 28% (the median by which the solid metals' calculated surface energies exceed their liquids' measured surface tensions), and were 0.76 J/m² too high on average, most of all on nitrides, SiC and diamond, and their differences were worse than predicting none (1.04 against 0.54 J/m²). The dipole is unchecked. Where two metals' barriers were calculated to differ by 0.65 eV or more, the measured difference was typically a third of that, so a ranking of metals is the calculation's, and may not hold in real contacts. The 25 electron barriers that were calculated at 0.6 eV or less, with 1.5 eV or more for holes, were 0.5 eV too low on average. About a fifth of the library was added after this comparison: most of its magnets, ordered alloys and semimetals, every crystal of over 24 atoms, and those with Pr, Nd or a noble gas. Eleven electron barriers with those metals, seven of them Cr's, were then 0.77 eV off, or 0.43 without Cr on BN, which was 2.2 eV too low. Three more were stopped unfinished.", "properties": {"electron barrier": {"bar": "missed, with an error in a change of substrate of 0.63 eV, against a bar of 0.40 and 1.31 for predicting no change", "least_change_taken_as_resolved": "0.65 eV"}, "hole barrier": {"bar": "missed, with an error in a change of substrate of 0.80 eV, against a bar of 0.40 and 1.71 for predicting no change", "least_change_taken_as_resolved": "0.8 eV"}}, "failed": {"a barrier's change between two metals on one substrate": "an error of 0.44 eV, against a bar of 0.40 and 0.38 for predicting no change", "work of separation": "an error in a change of 1.04 J/m², against a bar of 0.45 and 0.54 for predicting no change"}}, "known_limit": "Against measurements of liquid metals on crystals with a gap, this method's works of separation did worse than predicting no change. They are those of ideal, clean faces, and can be many times the measured ones, above all on diamond, SiC and nitrides. Our DFT code often warns that a k-mesh, which is shifted off Γ, lacks the crystal's symmetry. For 107 bulk crystals with that warning, the HSE06 gaps were within 0.1 eV of VASP's. Its effect on the slabs is untested.", "warnings": ["Zn₂SnO₄ is a small ordered cell, which stands for a crystal whose mixed atoms are usually disordered. Its gap and band edges may differ from a random one's by a few tenths of an eV.", "Nothing tests how far the two crystals would react in time, or whether this interface could be grown. Other faces, endings or oxygen contents can give very different values."], "caution": "Some of these results are doubtful; see the notes after them.", "substrate": {"formula": "Zn2SnO4", "space_group": "Imma", "lattice_lengths_A": [5.984, 6.236, 8.66], "face": "(101)", "cells_in_the_ending": 2, "outer_planes_before_relaxing": "Zn, Zn₂ at 0.7 Å, O₈ at 1.3 Å, Zn₂Sn₄ at 2.5 Å", "on_the_relaxed_bare_face": "each element's outermost atom lies at a depth of 0.0 Å for Zn, 0.9 Å for O and 2.1 Å for Sn", "hse06_gap_eV": 2.82, "r2scan_rvv10_gap_without_spin_orbit_coupling_eV": 1.53, "spin_orbit_coupling_included": true, "bare_ionisation_energy_eV": 6.17, "bare_electron_affinity_eV": 3.35}, "film": {"formula": "MoTe2", "space_group": "P2_1/m", "lattice_lengths_A": [6.331, 3.497, 14.167], "face": "(001)", "cells_in_the_ending": 1, "outer_planes_before_relaxing": "Te, Te at 0.6 Å, Mo₂ at 2.1 Å", "on_the_relaxed_bare_face": "each element's outermost atom lies at a depth of 0.0 Å for Te and 1.9 Å for Mo", "note": "The lattice lengths are the unstrained crystal's, and the bare levels the strained film's.", "bare_work_function_eV": 4.83}, "fit": "3 cells of MoTe₂(001) on 2 of Zn₂SnO₄(101), with [100] along [1-1-1], in 65.6 Å² and 176 atoms; the film is strained by +2.5% and −3.6% in the plane and +1.0% along its normal", "values": {"electron_barrier_eV": 1.75, "hole_barrier_eV": 1.07, "work_of_separation_J_per_m2": 0.79, "shortest_distance_across_A": 2.52, "interface_dipole_eV": -0.27}, "standard_errors": {"electron_barrier_eV": 0.05, "hole_barrier_eV": 0.05, "interface_dipole_eV": 0.05}, "definitions": {"electron_barrier_eV": "The substrate's conduction edge less the Fermi level.", "hole_barrier_eV": "The Fermi level less the substrate's valence edge.", "work_of_separation_J_per_m2": "The energy to part the interface into two relaxed slabs, with the film still strained.", "shortest_distance_across_A": "The shortest distance between an atom of the substrate and one of the film.", "interface_dipole_eV": "How far joining raises the film's levels against the substrate's, from where a common vacuum level puts them.", "standard_errors": "Rough allowances for tied endings, a field in a slab, charge in r²SCAN's bands or a semimetal's gap on the k-mesh. They aren't statistical, and leave out the method's own error."}, "search": ["the learned potential PET-MAD, with D3's dispersion, relaxed 32 placings of 2 pairs of endings, and has a work of separation of 0.90 J/m² for this one", "Zn₂SnO₄(101) is made neutral by a partly filled outer plane, and ends, before relaxing and in 2 cells of its face, in Zn, Zn₂ at 0.7 Å, O₈ at 1.3 Å, Zn₂Sn₄ at 2.5 Å", "MoTe₂ ends, before relaxing and in one cell of its face, in Te, Te at 0.6 Å, Mo₂ at 2.1 Å", "Zn₂SnO₄'s indices are on its ordered cell's axes, and its (101) is the (111) face of its parent spinel"], "other_endings": ["in the same DFT with MoTe₂ ending in another arrangement of the same planes, which ranks 0.01 J/m² behind: electron barrier 1.75 eV, hole barrier 1.06 eV, dipole −0.26 eV and work of separation 0.79 J/m², with a bare work function of 4.84 eV for MoTe₂ and Te–Zn nearest across (its joined cell's furthest atom, of Zn, moved 0.51 Å)", "another pair of endings ties with the first, in this ranking or in the potential's alone, so its values could have come first"], "bonding": "shortest distance across 2.52 Å (Te–Zn, the film's atom first); contacts within 1.17 times their covalent radii and 0.7 Å of both atoms' shortest: Te–Zn 3.0 per nm² at 2.52–2.89 Å", "structure": {"cell_A": [[-2.939, 5.365, 0.0], [-9.296, -5.365, 0.0], [0.0, 0.0, 50.4]], "symbols": "Zn Zn Zn O O O O O O O O Zn Sn Sn Zn Sn Sn O O O O O O O O Zn Zn Zn Zn Zn Zn O O O O O O O O Zn Sn Sn Zn Sn Sn O O O O O O O O Zn Zn Zn Zn Zn Zn O O O O O O O O Zn Sn Sn Zn Sn Sn O O O O O O O O Zn Zn Zn Zn Zn Zn O O O O O O O O Zn Sn Sn Zn Sn Sn O O O O O O O O Zn Zn Zn Zn Zn Zn O O O O O O O O Zn Sn Sn Zn Sn Sn O O O O O O O O Zn Zn Zn Te Te Mo Mo Te Te Te Te Mo Mo Te Te Te Te Mo Mo Te Te Te Te Mo Mo Te Te Te Te Mo Mo Te Te Te Te Mo Mo Te Te", "substrate_atoms": 140, "positions_from_the_learned_potential_A": [[-8.64, -0.34, 6.7], [-8.95, -3.84, 7.54], [-5.72, 1.66, 7.52], [-1.22, 0.62, 7.76], [-8.89, -1.94, 7.62], [-7.39, 0.72, 7.59], [-5.74, 3.48, 7.71], [-10.18, 0.59, 7.6], [-4.17, 0.65, 7.72], [-2.55, 3.33, 7.8], [-5.85, -1.99, 7.86], [-7.27, -1.12, 9.04], [-8.78, 1.63, 8.88], [-10.42, -1.15, 8.89], [-4.16, 4.21, 8.68], [-2.67, 1.54, 8.8], [-4.25, -1.08, 8.8], [-8.86, -0.19, 9.93], [-2.79, -0.18, 10.0], [-10.46, -2.86, 10.04], [-7.3, 2.49, 10.03], [-7.28, -2.9, 10.06], [-11.84, -0.32, 10.05], [-4.04, 2.52, 10.02], [-5.73, -0.32, 10.07], [-8.88, -3.86, 10.68], [-5.61, 1.56, 10.65], [-5.78, -1.98, 11.33], [-2.7, 3.38, 11.3], [-8.97, -0.12, 12.02], [-2.85, -0.12, 12.02], [-10.57, -1.11, 12.63], [-8.87, 1.76, 12.63], [-4.45, -1.11, 12.63], [-2.76, 1.76, 12.63], [-7.32, -1.1, 12.64], [-4.14, 4.26, 12.64], [-8.91, -3.78, 12.64], [-5.74, 1.59, 12.64], [-7.31, 2.52, 13.79], [-5.84, -0.16, 13.79], [-7.43, -2.85, 13.79], [-10.49, -2.85, 13.79], [-11.96, -0.16, 13.79], [-4.25, 2.52, 13.79], [-5.95, -1.91, 14.94], [-2.77, 3.45, 14.94], [-10.48, 0.78, 14.94], [-4.37, 0.78, 14.94], [-7.23, 0.78, 14.95], [-8.93, -2.08, 14.95], [-1.11, 0.78, 14.95], [-5.75, 3.28, 14.95], [-8.84, -0.2, 15.56], [-2.72, -0.2, 15.56], [-5.85, 1.65, 16.25], [-9.03, -3.71, 16.25], [-6.04, -1.86, 16.95], [-2.86, 3.51, 16.95], [-7.64, -2.84, 17.55], [-5.95, 0.02, 17.55], [-4.47, 2.52, 17.55], [-12.06, 0.02, 17.55], [-7.33, 2.53, 17.56], [-10.51, -2.84, 17.56], [-8.93, -0.15, 17.57], [-2.81, -0.15, 17.57], [-4.38, 0.79, 18.71], [-5.85, 3.47, 18.71], [-7.44, 0.79, 18.71], [-10.5, 0.79, 18.71], [-9.03, -1.9, 18.71], [-1.33, 0.79, 18.71], [-5.96, 1.72, 19.86], [-9.14, -3.65, 19.86], [-7.56, -0.96, 19.87], [-4.38, 4.41, 19.87], [-4.3, -0.95, 19.87], [-8.94, 1.55, 19.87], [-10.42, -0.95, 19.87], [-2.82, 1.55, 19.87], [-5.91, -1.94, 20.48], [-2.73, 3.43, 20.48], [-2.92, -0.08, 21.17], [-9.04, -0.08, 21.17], [-6.05, 1.77, 21.87], [-9.23, -3.59, 21.87], [-7.66, 0.79, 22.48], [-3.02, -1.71, 22.48], [-1.54, 0.79, 22.48], [-9.14, -1.71, 22.48], [-4.4, 0.8, 22.48], [-10.52, 0.8, 22.48], [-6.0, -1.88, 22.49], [-2.82, 3.48, 22.49], [-4.4, 4.42, 23.64], [-2.93, 1.73, 23.64], [-4.52, -0.95, 23.64], [-7.58, -0.95, 23.64], [-9.04, 1.73, 23.64], [-10.63, -0.95, 23.64], [-3.03, -0.02, 24.78], [-9.15, -0.02, 24.78], [-7.57, 2.67, 24.79], [-10.75, -2.69, 24.79], [-4.32, 2.68, 24.79], [-6.01, -0.18, 24.79], [-7.49, -2.69, 24.79], [-12.13, -0.18, 24.79], [-5.91, 1.7, 25.39], [-9.09, -3.68, 25.47], [-2.88, 3.56, 26.13], [-6.14, -1.83, 26.1], [-3.07, 0.05, 26.76], [-9.27, 0.02, 26.79], [-4.68, -0.91, 27.35], [-3.03, 1.89, 27.38], [-10.85, -0.94, 27.43], [-6.22, -3.46, 27.38], [-4.41, 4.43, 27.39], [-7.6, -0.93, 27.38], [-6.02, 1.76, 27.42], [-9.18, -3.61, 27.46], [-10.74, -2.66, 28.75], [-9.28, -5.35, 28.64], [-4.48, 2.7, 28.52], [-4.67, -2.68, 28.45], [-6.12, -0.03, 28.5], [-7.7, -2.7, 28.62], [-3.05, 3.59, 29.65], [-6.14, -1.76, 29.57], [-4.7, 0.96, 29.75], [-7.77, -4.43, 29.72], [-1.44, 0.92, 29.7], [-6.02, 3.41, 29.73], [-7.47, 0.94, 29.75], [-9.15, -1.87, 29.74], [-3.01, -0.04, 29.95], [-9.11, -0.03, 30.08], [-6.18, 1.85, 30.9], [-4.91, 3.19, 43.7], [-5.0, -0.36, 43.15], [-6.15, 1.77, 41.74], [-2.7, -0.74, 41.54], [-3.85, 1.39, 40.15], [-3.95, -2.16, 39.58], [-5.28, 0.26, 36.58], [-5.13, 3.79, 36.03], [-3.75, 1.68, 34.75], [-4.68, -1.37, 34.58], [-6.22, 1.87, 33.41], [-3.14, 0.03, 32.79], [-11.11, -0.39, 43.7], [-1.9, 1.43, 43.15], [-3.05, 3.56, 41.74], [-8.9, -4.32, 41.54], [-10.05, -2.19, 40.15], [-0.85, -0.37, 39.58], [-2.05, 1.96, 36.74], [-11.26, 0.12, 36.19], [-10.16, -2.01, 34.7], [-1.13, 0.6, 34.57], [-3.09, 3.75, 33.07], [-9.41, -3.43, 32.51], [-8.01, 1.4, 43.7], [-8.1, -2.15, 43.15], [-9.25, -0.02, 41.74], [-5.8, -2.53, 41.54], [-6.95, -0.4, 40.15], [-7.04, -3.95, 39.58], [-8.32, -1.73, 36.7], [-8.29, 1.86, 36.17], [-7.27, -0.35, 34.7], [-7.57, -3.11, 34.49], [-9.38, 0.12, 33.02], [-6.36, -1.68, 32.53]], "relaxed_positions_A": [[-8.64, -0.34, 6.7], [-8.95, -3.84, 7.54], [-5.72, 1.66, 7.52], [-1.22, 0.62, 7.76], [-8.89, -1.94, 7.62], [-7.39, 0.72, 7.59], [-5.74, 3.48, 7.71], [-10.18, 0.59, 7.6], [-4.17, 0.65, 7.72], [-2.55, 3.33, 7.8], [-5.85, -1.99, 7.86], [-7.27, -1.12, 9.04], [-8.78, 1.63, 8.88], [-10.42, -1.15, 8.89], [-4.16, 4.21, 8.68], [-2.67, 1.54, 8.8], [-4.25, -1.08, 8.8], [-8.86, -0.19, 9.93], [-2.79, -0.18, 10.0], [-10.46, -2.86, 10.04], [-7.3, 2.49, 10.03], [-7.28, -2.9, 10.06], [-11.84, -0.32, 10.05], [-4.04, 2.52, 10.02], [-5.73, -0.32, 10.07], [-8.88, -3.86, 10.68], [-5.61, 1.56, 10.65], [-5.78, -1.98, 11.33], [-2.7, 3.38, 11.3], [-8.97, -0.12, 12.02], [-2.85, -0.12, 12.02], [-10.57, -1.11, 12.63], [-8.87, 1.76, 12.63], [-4.45, -1.11, 12.63], [-2.76, 1.76, 12.63], [-7.32, -1.1, 12.64], [-4.14, 4.26, 12.64], [-8.91, -3.78, 12.64], [-5.74, 1.59, 12.64], [-7.31, 2.52, 13.79], [-5.84, -0.16, 13.79], [-7.43, -2.85, 13.79], [-10.49, -2.85, 13.79], [-11.96, -0.16, 13.79], [-4.25, 2.52, 13.79], [-5.95, -1.91, 14.94], [-2.77, 3.45, 14.94], [-10.48, 0.78, 14.94], [-4.37, 0.78, 14.94], [-7.23, 0.78, 14.95], [-8.93, -2.08, 14.95], [-1.11, 0.78, 14.95], [-5.75, 3.28, 14.95], [-8.84, -0.2, 15.56], [-2.72, -0.2, 15.56], [-5.85, 1.65, 16.25], [-9.03, -3.71, 16.25], [-6.04, -1.86, 16.95], [-2.86, 3.51, 16.95], [-7.64, -2.84, 17.55], [-5.95, 0.02, 17.55], [-4.47, 2.52, 17.55], [-12.06, 0.02, 17.55], [-7.33, 2.53, 17.56], [-10.51, -2.84, 17.56], [-8.93, -0.15, 17.57], [-2.81, -0.15, 17.57], [-4.38, 0.79, 18.71], [-5.85, 3.47, 18.71], [-7.44, 0.79, 18.71], [-10.5, 0.79, 18.71], [-9.03, -1.9, 18.71], [-1.33, 0.79, 18.71], [-5.96, 1.72, 19.86], [-9.14, -3.65, 19.86], [-7.56, -0.96, 19.87], [-4.38, 4.41, 19.87], [-4.3, -0.95, 19.87], [-8.94, 1.55, 19.87], [-10.42, -0.95, 19.87], [-2.82, 1.55, 19.87], [-5.91, -1.94, 20.48], [-2.73, 3.43, 20.48], [-2.92, -0.08, 21.17], [-9.04, -0.08, 21.17], [-6.05, 1.77, 21.87], [-9.23, -3.59, 21.87], [-7.66, 0.79, 22.48], [-3.02, -1.71, 22.48], [-1.54, 0.79, 22.48], [-9.14, -1.71, 22.48], [-4.4, 0.8, 22.48], [-10.52, 0.8, 22.48], [-6.0, -1.88, 22.49], [-2.82, 3.48, 22.49], [-4.4, 4.42, 23.64], [-2.93, 1.73, 23.64], [-4.52, -0.95, 23.64], [-7.58, -0.95, 23.64], [-9.04, 1.73, 23.64], [-10.63, -0.95, 23.64], [-3.03, -0.02, 24.78], [-9.15, -0.02, 24.78], [-7.57, 2.67, 24.79], [-10.75, -2.69, 24.79], [-4.32, 2.68, 24.79], [-6.01, -0.18, 24.79], [-7.49, -2.69, 24.79], [-12.13, -0.18, 24.79], [-5.92, 1.7, 25.38], [-9.1, -3.67, 25.47], [-2.88, 3.56, 26.13], [-6.15, -1.83, 26.09], [-3.08, 0.06, 26.74], [-9.28, 0.02, 26.77], [-4.69, -0.9, 27.36], [-3.02, 1.89, 27.39], [-10.85, -0.94, 27.44], [-6.24, -3.46, 27.38], [-4.42, 4.45, 27.4], [-7.62, -0.93, 27.39], [-6.03, 1.76, 27.42], [-9.19, -3.61, 27.47], [-10.74, -2.66, 28.74], [-9.28, -5.35, 28.65], [-4.49, 2.7, 28.5], [-4.68, -2.68, 28.44], [-6.13, -0.03, 28.49], [-7.71, -2.69, 28.63], [-3.06, 3.59, 29.64], [-6.15, -1.75, 29.58], [-4.72, 0.97, 29.74], [-7.78, -4.43, 29.75], [-1.43, 0.93, 29.73], [-6.04, 3.43, 29.71], [-7.47, 0.94, 29.75], [-9.15, -1.88, 29.78], [-3.03, -0.02, 29.81], [-9.12, -0.03, 30.01], [-6.19, 1.86, 30.86], [-4.79, 3.01, 43.88], [-4.88, -0.54, 43.33], [-6.03, 1.59, 41.92], [-2.58, -0.93, 41.72], [-3.73, 1.21, 40.33], [-3.82, -2.34, 39.77], [-5.24, 0.22, 36.73], [-5.1, 3.77, 36.14], [-3.89, 1.63, 34.82], [-4.5, -1.21, 34.59], [-6.24, 2.02, 33.37], [-3.18, 0.18, 32.69], [-10.98, -0.57, 43.88], [-1.78, 1.24, 43.33], [-2.93, 3.38, 41.92], [-8.78, -4.5, 41.72], [-9.93, -2.37, 40.33], [-0.72, -0.56, 39.77], [-2.06, 2.0, 36.74], [-11.28, 0.15, 36.13], [-10.14, -1.99, 34.74], [-1.29, 0.59, 34.56], [-3.12, 3.8, 33.16], [-9.4, -3.42, 32.52], [-7.89, 1.22, 43.88], [-7.98, -2.33, 43.33], [-9.13, -0.2, 41.92], [-5.68, -2.71, 41.72], [-6.83, -0.58, 40.33], [-6.92, -4.13, 39.77], [-8.32, -1.64, 36.72], [-8.26, 1.94, 36.14], [-7.12, -0.24, 34.79], [-7.58, -3.03, 34.51], [-9.34, 0.2, 33.14], [-6.31, -1.61, 32.59]], "largest_force_eV_per_A": 0.067}, "notes_on_the_results": {"warnings": ["Zn₂SnO₄'s bare levels, and so the dipole, are those of its partly filled plane, and may be far from a real surface's. So may the line-up, where the crystals hardly bond.", "MoTe₂ has few states at its Fermi level, which its faces, strain or doping can therefore move, and it's calculated without spin–orbit coupling. On this k-mesh its slab shows a gap of 0.11 eV, within which that level is unsure, and the standard errors allow half of it."]}, "run_times": ["structure search with the learned potential PET-MAD and D3 (176 atoms): 362 s on 16 vCPUs (Intel Xeon).", "r²SCAN+rVV10 potentials and edges of a bulk crystal in our DFT code (14 atoms): 10 s on 16 vCPUs (AMD EPYC).", "HSE06 band edges of a bulk crystal in our DFT code (14 atoms): 15 s on 16 vCPUs (AMD EPYC).", "r²SCAN+rVV10 relaxation of a slab in our DFT code, 5 runs (36 to 176 atoms): 114 to 2,885 s each on 16 vCPUs (Intel Xeon).", "r²SCAN+rVV10 single point of a slab in our DFT code, 3 runs (140 to 176 atoms): 290 to 512 s each on 60 vCPUs (AMD EPYC, Intel Xeon).", "r²SCAN+rVV10 single point of a slab in our DFT code, 2 runs (36 atoms): 65 to 94 s each on 16 vCPUs (Intel Xeon)."]}